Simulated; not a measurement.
{"series": "Adsorption of SiMe3Cl on fluorinated SiO₂", "what_changes": "its form and face", "about": "These values are gathered from the members' own records, and the series may have further members that aren't given here. A pair of members is compared in the methods that have both. The methods disagree on it if two put it in opposite orders, each by more than any stated margin, and it's otherwise too close to tell if one is within that margin. Signs are counted likewise. A percentage is null where the mean size is within the margin. Agreement between methods doesn't show that they're right.", "quantities": [{"quantity": "adsorption energy, in eV", "methods_and_checks": ["Plane-wave PAW DFT, with one adsorbate in a periodic slab's cell. A learned potential proposed the poses, r²SCAN+rVV10 relaxed the best, and the other functionals took its lowest structure, which they relaxed again on metals and left as it was elsewhere, so another form may be lower in them. Each value is for the lowest structure found in which the adsorbate stays whole, counted from the clean slab and the free adsorbate, and is negative for binding. A member that reacted in every start, or in effect in its lowest structure, is missing. Reactions weren't searched for and no barrier was calculated, so a member with no remark on a lower product may be only metastable too. Members can also differ in their cell, as each one's coverage shows, and unlike surfaces in their slab's thickness and in how fully they're ended."], "members": [{"member": "α-quartz SiO₂(0001) with 9.7 F per nm²", "note": "0.7 per nm²; no bond to the surface; its class is unchecked against measurements", "r²SCAN+rVV10": -0.33, "rev-vdW-DF2": -0.26, "RPBE-D3": -0.28, "HSE06-D3": -0.34, "ωB97M-V": -0.33}, {"member": "α-cristobalite SiO₂(101) with 4.9 F per nm²", "note": "0.6 per nm²; no bond to the surface; its class is unchecked against measurements", "r²SCAN+rVV10": -0.45, "rev-vdW-DF2": -0.37, "RPBE-D3": -0.39, "HSE06-D3": -0.48, "ωB97M-V": -0.47}, {"member": "amorphous SiO₂ with 4.1 F per nm²", "note": "0.7 per nm²; no bond to the surface, reaching below the outermost atoms; counted from a metastable form of the clean slab; its class is unchecked against measurements", "r²SCAN+rVV10": -0.53, "rev-vdW-DF2": -0.48, "RPBE-D3": -0.51, "HSE06-D3": -0.66, "ωB97M-V": -0.58}], "agreement": {"margin": 0.05, "all methods": {"on_each_member's_sign": {"agree": 3, "disagree": 0}, "on_each_pair's_order": {"agree": 3, "disagree": 0}}, "rev-vdW-DF2 against r²SCAN+rVV10": {"on_each_member's_sign": {"agree": 3, "disagree": 0}, "on_each_pair's_order": {"agree": 3, "disagree": 0}, "mean_difference": 0.0667, "mean_absolute_difference_as_percent_of_the_mean_size": 15.3, "mean_absolute_difference_in_changes_between_members_as_percent_of_their_mean_size": 15.0}, "RPBE-D3 against r²SCAN+rVV10": {"on_each_member's_sign": {"agree": 3, "disagree": 0}, "on_each_pair's_order": {"agree": 3, "disagree": 0}, "mean_difference": 0.0433, "mean_absolute_difference_as_percent_of_the_mean_size": 9.9, "mean_absolute_difference_in_changes_between_members_as_percent_of_their_mean_size": 20.0}, "HSE06-D3 against r²SCAN+rVV10": {"on_each_member's_sign": {"agree": 3, "disagree": 0}, "on_each_pair's_order": {"agree": 3, "disagree": 0}, "mean_difference": -0.0567, "mean_absolute_difference_as_percent_of_the_mean_size": 13.0, "mean_absolute_difference_in_changes_between_members_as_percent_of_their_mean_size": 60.0}, "ωB97M-V against r²SCAN+rVV10": {"on_each_member's_sign": {"agree": 3, "disagree": 0}, "on_each_pair's_order": {"agree": 3, "disagree": 0}, "mean_difference": -0.0233, "mean_absolute_difference_as_percent_of_the_mean_size": 5.3, "mean_absolute_difference_in_changes_between_members_as_percent_of_their_mean_size": 25.0}}}]}